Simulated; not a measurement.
{"capacitor": "A film of polar (Pca2₁) ZrO₂ (001), 8 cation planes thick, at the polar bulk's lattice, between RuAl(110) electrodes, polarised upwards, with one O moved from the film's outermost layer into the electrode at the bottom face", "model": "It's a periodic stack at 0 K, which starts as one domain with abrupt, coherent interfaces, though the search may move their outermost anions. One slab of the electrode joins the film's top to the next image's bottom, which shorts the capacitor. The cell's area is 80.0 Å², each plane has 6 of the film's cations, and the electrodes are strained onto it. Unless a change is named, the film starts stoichiometric, with each face ending in half of a plane of O, one for each outermost cation. Polarisation is counted from the cubic fluorite's, with every O kept between its two planes of cations.", "method": "Plane-wave PAW DFT in VASP 6.6.1 at 520 eV, with 2 irreducible k-points, Gaussian smearing of 0.15 eV and no spin. For each face the learned potential PET-MAD proposed structures, from a basin-hopping search of the registry and the outermost atoms' places, at one orientation of the electrode. Where it found several low ones, they were ranked by three DFT steps each, in a film of 6 cation planes whose middle was held as in the bulk. The whole stack's atoms and its third cell vector were then relaxed in r²SCAN+rVV10, with PET-MAD proposing the steps. Every other method is a single point on that structure. In that relaxed stack PET-MAD tried 18 anions to take and 24 places for the atom. After three DFT steps its best starts had 0.00 eV, 0.08 eV and 0.00 eV over the one that was relaxed in r²SCAN+rVV10, as a neutral cell. The defect repeats every 80 Å² (1.3×10¹⁴ cm⁻²), with its nearest image 5.3 Å away. A defect can trade electrons with the electrodes, and a charged one is then a sheet of charge, which can cost more than a dilute one would. No atom enters or leaves the cell. Where atoms took each other's sites, the defect is given where it ended. The emptied site is carried with the cation planes beside it. The bands' shifts are those of the electrostatic potential at the cations. A barrier is the distance from the Fermi level to the film's band edge, extrapolated to its outermost cations along the straight line of the electrostatic potential at its middle's atoms, whose slope is the field. In a polar (001) fluorite that line is fitted with a tail from each face, which falls to 31% a plane, so its field is the one that the middle would have without the faces' distortions. r²SCAN+rVV10's edges are those of a crystal that repeats the film's middle, on a Γ-centred mesh and without spin–orbit coupling. A layer's offset is null where it lacks a fifth or more of the bulk's anions. The outermost layer has the O on both sides of the outermost cations.", "known_errors": "Against measurements of which electrode takes more oxygen from Hf₀.₅Zr₀.₅O₂, three of four pairs are in the right order, which just misses our mark. TiN rightly comes before RuO₂, Mo and Pt, but W wrongly comes after Pt, by 0.3 eV (9%). Faces of nearly the same energy can have very different barriers, and the search can miss a lower one. Between HfO₂, Hf₀.₅Zr₀.₅O₂ and ZrO₂ on one electrode, beyond the usual shift between those films, 30% of the barriers differed by over 0.25 eV (14% of their mean), and the worst by 2.5 eV, which can reverse the change on switching. So such a difference may come from the face that was found, and not from the film or electrode.", "numerical_checks": "The relaxation took 5 DFT points, and left a largest force of 0.019 eV/Å. A single point with spin ended with moments of up to 0.31 µB, on Ru, and an energy 0.007 eV a cell lower.", "the_film's_bulk": {"lattice": "stress-free", "atoms_in_its_cell": 12, "that_cell's_r²SCAN+rVV10_edges_A": [5.269, 5.059, 5.081], "angles_deg": [90.0, 90.0, 90.0], "gaps_eV": {"r²SCAN+rVV10": 4.39, "PBEsol": 3.83, "LDA": 3.79, "RPBE": 3.93, "TASK": 5.1, "HSE06": 5.53}, "the_polar_phase's_r²SCAN+rVV10_polarisation_across_the_film_uC_per_cm2": 54.3, "its_PBEsol_optical_permittivity": 5.43}, "the_electrodes": {"crystal": "CsCl-type RuAl", "face": "RuAl(110)", "r²SCAN+rVV10_bulk_a_b_c_A": [2.981, 2.981, 2.981], "principal_strains_to_fit_the_film_percent": [3.9, 2.1], "atomic_planes": 5, "atoms_in_its_first_plane": {"Al": 6, "Ru": 6}}, "energy_to_make_it_eV": {"r²SCAN+rVV10": 2.23, "PBEsol": 2.35, "LDA": 2.23, "RPBE": 2.49, "the_methods_agree_in_sign": "yes", "PBEsol_on_a_finer_k-mesh": 2.29, "r²SCAN+rVV10_with_spin": 2.24}, "without_the_defect": {"outcome": "It stays polar, with 107% of the bulk's polarisation across its middle.", "r²SCAN+rVV10_barriers_at_the_bottom_and_top_eV": {"for_electrons": [1.52, 1.92], "for_holes": [2.89, 2.49]}, "r²SCAN+rVV10_upward_field_MV_per_cm": 2.2}, "r²SCAN+rVV10_surroundings": {"the_emptied_site": {"height_above_the_bottom_cation_plane_A": -1.22, "its_nearest_atoms_before_A": "Al 1.86; Zr 2.15; Ru 2.15; Zr 2.22; O 2.56; O 2.64; O 2.68; Al 2.85", "and_after_A": "Ru 1.92; Al 2.00; Zr 2.21; Zr 2.27; O 2.44; O 2.54; O 2.65; Al 2.67"}, "the_moved_or_added_atom": {"height_above_the_bottom_cation_plane_A": -3.6, "its_nearest_atoms_A": "Al 1.81; Al 1.84; Ru 2.12; Ru 2.15; Ru 2.25; Ru 2.41; O 2.65; O 2.93", "Bader_charge_e": -1.42, "depth_past_the_electrode's_first_plane_of_metal_A": 0.91}, "electrons_that_the_electrode's_own_atoms_gain_at_the_bottom_and_top_by_Bader": [-0.52, 0.19], "cation_planes_from_the_bottom": {"height_A": [0.0, 2.51, 5.05, 7.58, 10.12, 12.65, 15.17, 17.64], "cations'_offset_above_their_layer's_anions_A": [null, 0.3, 0.31, 0.32, 0.32, 0.33, 0.33, null], "that_offset_in_the_bulk_A": [0.29, 0.29, 0.29, 0.29, 0.29, 0.29, 0.29, 0.29], "states_at_the_Fermi_level_per_eV_and_cation": [0.06, 0.0029, 0.00022, 1.7e-05, 3.9e-05, 0.00047, 0.0055, 0.1], "cations'_mean_Bader_charge_e": [2.47, 2.68, 2.68, 2.68, 2.68, 2.68, 2.68, 2.35], "that_offset_without_the_defect_A": [null, 0.3, 0.31, 0.31, 0.31, 0.32, 0.33, null], "the_defect's_shift_of_the_bands_against_the_Fermi_level_eV": [-0.02, -0.08, -0.07, -0.05, -0.03, -0.02, -0.01, 0.0]}}, "r²SCAN+rVV10_structure": {"formula": "O96Zr48Al30Ru30", "cell_A": [[5.269, 0.0, 0.0], [0.0, 15.177, 0.0], [0.857, -1.42, 31.018]], "only_these_atoms_are_printed": "those within 4.5 Å of the defect", "the_emptied_site_x_y_z_A": [3.46, 14.26, -1.22], "atoms_x_y_z_A": "Ru 2.56 2.89 -6.88; Ru 4.36 5.45 -6.83; Al 1.72 5.43 -6.77; Al 3.59 4.03 -4.97; Al 5.15 14.26 -4.84; Al 1.62 1.54 -4.82; Ru 2.55 14.26 -4.80; Al 0.05 6.72 -4.76; Ru 4.25 1.59 -4.75; Ru 2.68 6.84 -4.74; Al 3.45 11.78 -4.74; Ru 0.76 4.05 -4.66; O 2.63 4.72 -3.60; Al 5.11 10.71 -2.89; Al 1.82 12.92 -2.85; Al 3.25 0.37 -2.74; Ru 1.09 7.98 -2.72; Ru 2.40 2.78 -2.71; Al 3.75 8.07 -2.70; Ru 4.29 5.66 -2.69; Ru 0.61 0.22 -2.69; Al 5.16 2.61 -2.68; Ru 2.58 10.44 -2.63; Ru 4.30 13.19 -2.58; Al 1.47 5.57 -2.47; O 4.16 3.48 -1.43; O 0.90 13.58 -1.38; O 1.55 4.19 -1.25; Zr 5.23 15.09 -0.08; Zr 2.53 12.64 -0.04; Zr 2.53 2.61 -0.03; Zr 5.14 4.91 -0.01; O 3.47 0.89 0.57; O 0.84 1.58 0.66; O 0.79 11.67 0.68; O 3.39 11.03 0.80; O 4.09 13.64 1.05; O 1.48 14.10 1.13; Zr 2.85 15.06 2.43; Zr 0.19 12.67 2.45"}, "run_times": ["r²SCAN+rVV10 relaxation of the film's bulk crystal in VASP (12 atoms): 608 s on 32 vCPUs (AMD EPYC).", "r²SCAN+rVV10, PBEsol, LDA, RPBE, TASK band edges of the film's bulk crystal in VASP (12 atoms): 92 s on 32 vCPUs (AMD EPYC).", "HSE06 band edges of the film's bulk crystal in VASP (12 atoms): 2,387 s on 32 vCPUs (AMD EPYC).", "r²SCAN+rVV10 Berry phases and PBEsol optical permittivity of the film's bulk crystal in VASP (12 atoms): 736 s on 32 vCPUs (AMD EPYC).", "r²SCAN+rVV10 relaxation of an electrode's bulk crystal in VASP (2 atoms): 301 s on 16 vCPUs (AMD EPYC).", "search for an interface's structure with the learned potential PET-MAD, 2 runs (132 atoms): 456 to 564 s each on 32 vCPUs (Intel Xeon).", "first relaxation of a capacitor with the learned potential PET-MAD, 8 runs (168 to 204 atoms): 14 to 22 s each on 8 vCPUs (AMD EPYC, Intel Xeon).", "r²SCAN+rVV10 relaxation of a capacitor in VASP, with steps from PET-MAD, 12 runs (168 to 204 atoms): 1,271 to 3,810 s each on 32 vCPUs (AMD EPYC, Intel Xeon).", "search for a defect's site with the learned potential PET-MAD (204 atoms): 402 s on 32 vCPUs (AMD EPYC).", "r²SCAN+rVV10 single point of a capacitor in VASP, with Bader charges by critic2, 2 runs (204 atoms): 1,250 to 1,936 s each on 32 vCPUs (AMD EPYC).", "PBEsol, LDA, RPBE single points of a capacitor in VASP, 2 runs (204 atoms): 1,628 to 1,889 s each on 32 vCPUs (AMD EPYC).", "PBEsol single point of a capacitor in VASP, 2 runs (204 atoms): 1,069 to 1,471 s each on 32 vCPUs (AMD EPYC).", "r²SCAN+rVV10 single point of a capacitor with spin in VASP, 2 runs (204 atoms): 4,076 to 4,179 s each on 32 vCPUs (AMD EPYC, Intel Xeon).", "TASK single point of a capacitor in VASP (204 atoms): 1,580 s on 32 vCPUs (AMD EPYC).", "r²SCAN+rVV10 band edges and Berry phase of a crystal that repeats the film's middle in VASP (12 atoms): 76 s on 32 vCPUs (AMD EPYC)."]}